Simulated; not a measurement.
{"formula": "FrAu2As", "space_group": "Cmcm", "property": "band gap", "method": {"name": "HSE06, without phonons or spin–orbit coupling, but for the values that name the coupling", "program": "dft", "known_error": "In our tests on 150 semiconductors to which it gave 1 to 4 eV, HSE06 missed the measured gap by 0.3 eV on average, and was up to about 1 eV too narrow in ionic ones."}, "notes": ["HSE06's band edges were sought on its k-mesh, at points where the ground state's bands lie at or near their edges, and where its own levels pointed to a narrower gap. So a place that symmetry doesn't fix is usually taken from those bands, and is only rough.", "The change that spin–orbit coupling makes to the gap is from HSE06 made self-consistent with it.", "Coordinates of k are in the reciprocal axes of the conventional cell.", "The remaining notes are on the crystal's structure and ground state.", "Nearly all the compounds of Fr from which the hull is built are copies of like elements' compounds, so a missing competing phase is likelier than usual."], "structure": {"cell": {"a": 4.738, "b": 14.802, "c": 7.498}, "sites": [["Fr", "4c", 0, 0.3618, 0.25], ["Au", "4a", 0, 0, 0], ["Au", "4c", 0, 0.6479, 0.25], ["As", "4c", 0, 0.1071, 0.25]], "relaxed_in": "r²SCAN+rVV10", "starting_structure": "a guess, made by putting other elements into another crystal's structure, with its cell estimated from like compounds, by learned potentials and a fit to DFT's volumes"}, "values": {"band_gap_eV": 1.46, "gap_type": "indirect", "valence_top_at": "near k = (0.51, 0, 0.41)", "conduction_bottom_at": "Γ", "least_direct_gap_eV": 1.58, "least_direct_gap_at": "Γ", "band_gap_with_spin_orbit_eV": 1.46, "least_direct_gap_with_spin_orbit_eV": 1.6}, "ground_state": {"method": "r²SCAN+rVV10", "program": "dft", "energy_above_hull_meV_per_atom": 19, "band_gap_eV": 1.0, "band_gap_with_spin_orbit_eV": 1.0, "magnetic_order": "none"}, "run_times": {"this_property": ["HSE06 single point with band energies, 2 runs (8 atoms): 12 s (36 k-points, bands at 1 k-point) and 21 s (72 k-points, bands at 6 k-points) on 32 vCPUs (AMD EPYC).", "HSE06+SOC single point with band energies (8 atoms, 36 k-points, bands at 1 k-point): 4.1 min on 32 vCPUs (AMD EPYC).", "Together these used 2.5 vCPU-hours."]}}